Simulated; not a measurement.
{"formula": "NiRhSi", "space_group": "Pnma", "property": "Bader charges", "method": {"name": "r²SCAN, with Bader's analysis of the density", "program": "our DFT code", "known_error": "In our tests on over 100 crystals, our DFT code's and VASP's mean charges of an element differed by 0.01 e in the median, and by about 0.3 e at most, in perchlorates, where our DFT code's match a calculation with all the electrons."}, "notes": ["A Bader charge is not an oxidation state: in a salt it's usually smaller, and in an alloy it also counts how the atoms share the space.", "Our own script averages the atoms' charges, and gives any maximum of the density on a bond between two like atoms of a non-metal or metalloid to those atoms.", "Electrons between the atoms, as in an electride, count as an atom's unless the density has a maximum there."], "caution": "The crystal's structure or ground state is in some doubt; see the notes after the results.", "values": {"mean_charges_e": {"Ni": -0.28, "Rh": -0.45, "Si": 0.73}, "mean_basin_volumes_Å3": {"Ni": 10.9, "Rh": 15.2, "Si": 9.7}}, "structure": {"cell": {"a": 5.638, "b": 3.638, "c": 6.97}, "sites": [["Ni", "4c", 0.1425, 0.25, 0.0569], ["Rh", "4c", 0.0371, 0.25, 0.6765], ["Si", "4c", 0.2508, 0.25, 0.3721]], "relaxed_in": "r²SCAN", "starting_structure": "a guess, made by putting other elements into another crystal's structure, and relaxing or resizing it with learned potentials"}, "ground_state": {"method": "r²SCAN", "program": "our DFT code", "energy_above_hull_meV_per_atom": 0, "magnetic_order": "none"}, "notes_on_the_results": {"notes": ["The remaining notes are on the crystal's structure and ground state.", "Learned potentials relaxed some other structures of this formula and put them higher, and DFT didn't calculate them, so one may still be lower."]}, "run_times": {"this_property": ["Our DFT code, r²SCAN single point with Bader charges (12 atoms, 600 k-points): 65 s on 4 vCPUs (AMD EPYC)."]}}